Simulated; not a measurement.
{"series": "Wet etching by F⁻, with 3 further water molecules: Si–CH₃, with OH or CH₃ on the centre", "what_changes": "the number of CH₃ groups on the centre", "about": "These values are gathered from the members' own records, and the series may have further members that aren't given here. A pair of members is compared in the methods that have both. The methods disagree on it if two put it in opposite orders, each by more than any stated margin, and it's otherwise too close to tell if one is within that margin. Signs are counted likewise. A percentage is null where the mean size is within the margin. Agreement between methods doesn't show that they're right.", "quantities": [{"quantity": "the free-energy barrier at 25 °C, in kJ/mol, as the largest rise from the separate reactants, their complex or an intermediate", "methods_and_checks": ["Each cluster is a free molecule, whose name gives the bond that breaks after a dash, or as atoms 1 and 2 of its SMILES, and one step's rate isn't a film's etch rate. The functionals' values are def2-TZVPD single points by PySCF 2.15.1, in SMD water unless another continuum is named, on B3LYP-D4's structures, which a learned potential proposed, and with B3LYP-D4's vibrations. Any CCSD(T) is Psi4 1.11's DLPNO, with MP2's correction to the basis limit and ωB97M-V's solvation. The separate reactants are the cluster alone, and the etchant with its waters, each at 1 mol/L but for water, which is pure. Every method's barrier is along the path whose top is the lowest found by ωB97M-V, though it may start from a minimum beside that path, and every method's highest free energy is on that same path, which needn't be the lowest by the other methods. These calculations missed their check against measurements. ωB97M-V's barriers are 13 kJ/mol (17%) off on average for molecules in water, and order 49 of 53 clearly different pairs rightly, but its differences are about as far off as the measured ones are large. Against films' etch rates it's 27 kJ/mol (30%) off for Si, Ge and their compounds, and 44 (54%) too low for metals' oxides. It orders only 24 of 35 clear pairs of films rightly, and wrongly makes nitride faster than silica in dilute HF, and Ge slower than Si in H₂O₂."], "members": [{"member": "Si(OH)₃–CH₃", "note": "Associative.", "ωB97M-V": 158.2, "PBE0-D3(BJ)": 156.2, "r²SCAN-D4": 146.7, "LC-ωPBE-D3(BJ)": 173.5, "CCSD(T)": 160.3, "ωB97M-V in C-PCM": 150.0}, {"member": "Si(CH₃)(OH)₂–CH₃", "note": "Associative.", "ωB97M-V": 166.8, "PBE0-D3(BJ)": 165.9, "r²SCAN-D4": 154.6, "LC-ωPBE-D3(BJ)": 183.6, "CCSD(T)": 168.5, "ωB97M-V in C-PCM": 160.0}, {"member": "Si(CH₃)₂(OH)–CH₃", "note": "Direct.", "ωB97M-V": 171.4, "PBE0-D3(BJ)": 172.8, "r²SCAN-D4": 162.7, "LC-ωPBE-D3(BJ)": 186.8, "CCSD(T)": 173.9, "ωB97M-V in C-PCM": 167.1}, {"member": "Si(CH₃)₃–CH₃", "note": "Direct. Its record lists a doubt.", "ωB97M-V": 193.7, "PBE0-D3(BJ)": 202.5, "r²SCAN-D4": 187.3, "LC-ωPBE-D3(BJ)": 214.1, "CCSD(T)": 201.9, "ωB97M-V in C-PCM": 193.9}], "agreement": {"margin": 4.0, "all methods": {"on_each_member's_sign": {"agree": 4, "disagree": 0}, "on_each_pair's_order": {"agree": 5, "disagree": 0, "too_close_to_tell": 1}}, "PBE0-D3(BJ) against ωB97M-V": {"on_each_member's_sign": {"agree": 4, "disagree": 0}, "on_each_pair's_order": {"agree": 6, "disagree": 0}, "mean_difference": 1.83, "mean_absolute_difference_as_percent_of_the_mean_size": 1.9, "mean_absolute_difference_in_changes_between_members_as_percent_of_their_mean_size": 31.2}, "r²SCAN-D4 against ωB97M-V": {"on_each_member's_sign": {"agree": 4, "disagree": 0}, "on_each_pair's_order": {"agree": 6, "disagree": 0}, "mean_difference": -9.7, "mean_absolute_difference_as_percent_of_the_mean_size": 5.6, "mean_absolute_difference_in_changes_between_members_as_percent_of_their_mean_size": 18.2}, "LC-ωPBE-D3(BJ) against ωB97M-V": {"on_each_member's_sign": {"agree": 4, "disagree": 0}, "on_each_pair's_order": {"agree": 5, "disagree": 0, "too_close_to_tell": 1}, "mean_difference": 17.0, "mean_absolute_difference_as_percent_of_the_mean_size": 9.8, "mean_absolute_difference_in_changes_between_members_as_percent_of_their_mean_size": 15.0}, "CCSD(T) against ωB97M-V": {"on_each_member's_sign": {"agree": 4, "disagree": 0}, "on_each_pair's_order": {"agree": 6, "disagree": 0}, "mean_difference": 3.63, "mean_absolute_difference_as_percent_of_the_mean_size": 2.1, "mean_absolute_difference_in_changes_between_members_as_percent_of_their_mean_size": 17.9}, "ωB97M-V in C-PCM against ωB97M-V": {"on_each_member's_sign": {"agree": 4, "disagree": 0}, "on_each_pair's_order": {"agree": 6, "disagree": 0}, "mean_difference": -4.77, "mean_absolute_difference_as_percent_of_the_mean_size": 2.8, "mean_absolute_difference_in_changes_between_members_as_percent_of_their_mean_size": 24.9}}}, {"quantity": "the path's highest free energy above the separate reactants at 25 °C, in kJ/mol", "methods_and_checks": ["Each cluster is a free molecule, whose name gives the bond that breaks after a dash, or as atoms 1 and 2 of its SMILES, and one step's rate isn't a film's etch rate. The functionals' values are def2-TZVPD single points by PySCF 2.15.1, in SMD water unless another continuum is named, on B3LYP-D4's structures, which a learned potential proposed, and with B3LYP-D4's vibrations. Any CCSD(T) is Psi4 1.11's DLPNO, with MP2's correction to the basis limit and ωB97M-V's solvation. The separate reactants are the cluster alone, and the etchant with its waters, each at 1 mol/L but for water, which is pure. Every method's barrier is along the path whose top is the lowest found by ωB97M-V, though it may start from a minimum beside that path, and every method's highest free energy is on that same path, which needn't be the lowest by the other methods. These calculations missed their check against measurements. ωB97M-V's barriers are 13 kJ/mol (17%) off on average for molecules in water, and order 49 of 53 clearly different pairs rightly, but its differences are about as far off as the measured ones are large. Against films' etch rates it's 27 kJ/mol (30%) off for Si, Ge and their compounds, and 44 (54%) too low for metals' oxides. It orders only 24 of 35 clear pairs of films rightly, and wrongly makes nitride faster than silica in dilute HF, and Ge slower than Si in H₂O₂."], "members": [{"member": "Si(OH)₃–CH₃", "ωB97M-V": 158.2, "PBE0-D3(BJ)": 156.2, "r²SCAN-D4": 144.9, "LC-ωPBE-D3(BJ)": 173.5, "CCSD(T)": 160.3, "ωB97M-V in C-PCM": 150.0}, {"member": "Si(CH₃)(OH)₂–CH₃", "ωB97M-V": 166.8, "PBE0-D3(BJ)": 165.9, "r²SCAN-D4": 154.6, "LC-ωPBE-D3(BJ)": 183.6, "CCSD(T)": 168.5, "ωB97M-V in C-PCM": 160.0}, {"member": "Si(CH₃)₂(OH)–CH₃", "ωB97M-V": 171.4, "PBE0-D3(BJ)": 172.8, "r²SCAN-D4": 162.7, "LC-ωPBE-D3(BJ)": 186.8, "CCSD(T)": 173.9, "ωB97M-V in C-PCM": 167.1}, {"member": "Si(CH₃)₃–CH₃", "ωB97M-V": 193.7, "PBE0-D3(BJ)": 202.5, "r²SCAN-D4": 187.3, "LC-ωPBE-D3(BJ)": 214.1, "CCSD(T)": 201.9, "ωB97M-V in C-PCM": 193.9}], "agreement": {"margin": 4.0, "all methods": {"on_each_member's_sign": {"agree": 4, "disagree": 0}, "on_each_pair's_order": {"agree": 5, "disagree": 0, "too_close_to_tell": 1}}, "PBE0-D3(BJ) against ωB97M-V": {"on_each_member's_sign": {"agree": 4, "disagree": 0}, "on_each_pair's_order": {"agree": 6, "disagree": 0}, "mean_difference": 1.83, "mean_absolute_difference_as_percent_of_the_mean_size": 1.9, "mean_absolute_difference_in_changes_between_members_as_percent_of_their_mean_size": 31.2}, "r²SCAN-D4 against ωB97M-V": {"on_each_member's_sign": {"agree": 4, "disagree": 0}, "on_each_pair's_order": {"agree": 6, "disagree": 0}, "mean_difference": -10.1, "mean_absolute_difference_as_percent_of_the_mean_size": 5.9, "mean_absolute_difference_in_changes_between_members_as_percent_of_their_mean_size": 21.8}, "LC-ωPBE-D3(BJ) against ωB97M-V": {"on_each_member's_sign": {"agree": 4, "disagree": 0}, "on_each_pair's_order": {"agree": 5, "disagree": 0, "too_close_to_tell": 1}, "mean_difference": 17.0, "mean_absolute_difference_as_percent_of_the_mean_size": 9.8, "mean_absolute_difference_in_changes_between_members_as_percent_of_their_mean_size": 15.0}, "CCSD(T) against ωB97M-V": {"on_each_member's_sign": {"agree": 4, "disagree": 0}, "on_each_pair's_order": {"agree": 6, "disagree": 0}, "mean_difference": 3.63, "mean_absolute_difference_as_percent_of_the_mean_size": 2.1, "mean_absolute_difference_in_changes_between_members_as_percent_of_their_mean_size": 17.9}, "ωB97M-V in C-PCM against ωB97M-V": {"on_each_member's_sign": {"agree": 4, "disagree": 0}, "on_each_pair's_order": {"agree": 6, "disagree": 0}, "mean_difference": -4.77, "mean_absolute_difference_as_percent_of_the_mean_size": 2.8, "mean_absolute_difference_in_changes_between_members_as_percent_of_their_mean_size": 24.9}}}]}